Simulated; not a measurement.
{"formula": "Sc2WRh5B2", "space_group": "P4/mbm", "property": "Bader charges", "method": {"name": "r²SCAN, with Bader's analysis of the density", "program": "our DFT code", "known_error": "In our tests on over 100 crystals, our DFT code's and VASP's mean charges of an element differed by 0.01 e in the median, and by about 0.3 e at most, in perchlorates, where our DFT code's match a calculation with all the electrons."}, "notes": ["Sites are numbered by element in the order of the structure's list, and are given only where an element's atoms differ by 0.05 e or more.", "A Bader charge is not an oxidation state: in a salt it's usually smaller, and in an alloy it also counts how the atoms share the space.", "Our own script averages the atoms' charges, and gives any maximum of the density on a bond between two like atoms of a non-metal or metalloid to those atoms.", "Electrons between the atoms, as in an electride, count as an atom's unless the density has a maximum there.", "The values leave out spin–orbit coupling."], "structure": {"cell": {"a": 9.393, "c": 3.071}, "sites": [["Sc", "4g", 0.1761, 0.6761, 0], ["W", "2a", 0, 0, 0], ["Rh", "2c", 0, 0.5, 0.5], ["Rh", "8j", 0.0715, 0.2219, 0.5], ["B", "4g", 0.3797, 0.8797, 0]], "relaxed_in": "r²SCAN", "starting_structure": "a guess, made by putting other elements into a known structure and scaling its cell"}, "values": {"mean_charges_e": {"Sc": 1.66, "W": 0.69, "Rh": -0.75, "B": -0.14}, "charges_of_unlike_sites_e": {"Rh1": -0.6, "Rh2": -0.79}, "mean_basin_volumes_Å3": {"Sc": 9.9, "W": 15.5, "Rh": 17.0, "B": 7.6}}, "ground_state": {"method": "r²SCAN", "program": "our DFT code", "energy_above_hull_meV_per_atom": 84, "magnetic_order": "none"}, "run_times": {"this_property": ["Our DFT code, r²SCAN single point with Bader charges (20 atoms, 324 k-points): 15 s on 16 vCPUs (AMD EPYC)."]}}